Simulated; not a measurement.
{"formula": "NbIr3In2", "space_group": "P4/mmm", "property": "plasma frequency and Fermi velocity", "method": {"name": "r²SCAN", "program": "The DFT code and BoltzTraP2 26.3.1", "known_error": "In our tests on 28 metals, its plasma frequencies missed the measured ones by 13% in the median and were mostly too high, most of all in the magnets Fe and FeSn, at 1.7 and 2.6 times the measured."}, "notes": ["BoltzTraP2 interpolated the bands from 198 irreducible k-points. The sums over the Fermi surface are at 300 K, without spin–orbit coupling. The plasma frequency is Drude's, unscreened. All electrons are taken to have one mean free path λ, which isn't calculated. Correlations that make electrons heavier are left out."], "structure": {"cell": {"a": 2.986, "c": 11.094}, "sites": [["Nb", "1a", 0, 0, 0], ["Ir", "1d", 0.5, 0.5, 0.5], ["Ir", "2h", 0.5, 0.5, 0.1613], ["In", "2g", 0, 0, 0.3351]], "relaxed_in": "r²SCAN", "starting_structure": "a guess, made by putting other elements into a known structure and scaling its cell"}, "values": {"plasma_frequency_eV": 5.79, "rms_fermi_velocity_1e5_m_per_s": 6.45, "resistivity_times_mean_free_path_1e-16_ohm_m2": 10.2, "lowest_plasma_frequency_eV": 5.65, "highest_plasma_frequency_eV": 6.06, "resistivity_times_mean_free_path_along_best_axis_1e-16_ohm_m2": 9.83, "resistivity_times_mean_free_path_along_worst_axis_1e-16_ohm_m2": 10.9}, "ground_state": {"method": "r²SCAN", "program": "dft", "energy_above_hull_meV_per_atom": 166, "magnetic_order": "none"}, "notes_on_the_results": {"notes": ["The plasma frequency is 5.65 eV in the ab plane and 6.06 along c, with a root mean square of 5.79. On their own k-mesh, these sums have 0.51 states per eV and atom at the Fermi level.", "The resistivity times λ is 9.83 × 10⁻¹⁶ Ω m² in the ab plane and 10.9 along c, with a harmonic mean of 10.2."]}, "run_times": {"this_property": ["r²SCAN single point with band energies, 3 runs (6 atoms, 486 k-points): from 12 s (bands at 84 k-points) to 24 s (bands at 320 k-points) on 4 vCPUs (AMD EPYC), summing to 51 s.", "BoltzTraP2, band interpolation and Boltzmann transport, 2 runs (6 atoms, 7 bands): 17 s (84 irreducible k-points) and 19 s (198 irreducible k-points) on 4 vCPUs (AMD EPYC).", "Together these used 5.8 vCPU-minutes."]}}